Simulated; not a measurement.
{"property": "how strain changes a point defect's energies", "host": "wurtzite GaN", "formula": "GaN", "defect": "As on a site of N paired with an interstitial H", "symbol": "As_N–H_i", "method": "Plane-wave PAW DFT, in a supercell of 156 sites with one k-point away from Γ, Gaussian smearing of 0.01 eV and no symmetry, at 0 K and without vibrations, dispersion or spin–orbit coupling. Each charge starts from its own lowest site, structure and spin, which a search of many sites, rebonded shapes and random moves had found in r²SCAN and HSE06, without strain and with an older build. HSE06 relaxed the atoms to 0.005 eV/Å without strain, and to 0.01 at each strain of the series. DD-r²SCAN and r²SCAN each moved the atoms again, without strain. Each method has its own lattice and elastic constants, and its cutoff's middle is 510 eV in HSE06, 570 eV in DD-r²SCAN and 570 eV in r²SCAN. DD-r²SCAN is a dielectric-dependent global hybrid on r²SCAN, whose 18.4% of exact exchange is the inverse of r²SCAN's optical permittivity. G₀W₀ gives only the slope of the host's gap, on r²SCAN's orbitals and lattice and among 6×6×2 k-points, and warned that its gap or screening isn't converged. Each relaxed cell was searched for lower electronic states. A strained one starts from the unstrained structure and magnetic order, so another form may come lower under strain. Dipoles come from the stress less the perfect supercell's, averaged over the defect's own symmetry. Charged formation energies have Kumagai and Oba's correction, with r²SCAN's static permittivity and its slope in the strain. Their dipoles take the band edge's own slope, in place of the program's estimated offset.", "known_error": "Against measurements, and as a share of their mean size, HSE06 missed the volumes of 12 dopants in Si, Ge, GaAs and diamond by 20% on average, the pressure shifts of 16 levels in Si, Ge, GaAs and InP by 19%, and the traceless dipoles of 6 defects in Si and diamond by 26%, with every clear sign right. Most of those levels' shifts are largely the band's own. No other host was checked, and so no oxide or nitride.", "definitions": "Strain and stress are positive in tension. The conventional cell's a lies along x and its b in the plane of x and y, and tensors are listed as xx, yy, zz, yz, xz and xy. The elastic dipole is minus the formation energy's slope in the strain, with the atoms' chemical potentials fixed. The relaxation volume is that energy's slope in the pressure, where 1 Å³ is 6.24 meV/GPa. It's the crystal's change of volume at a fixed number of sites. An atom's listed neighbours are only its nearest, and may leave out bonds that are over about a tenth longer. A charged defect's values depend on where its electrons go, and have the Fermi level tied to the valence band's top unless they name the conduction band. Where a strain splits either edge, dipoles and slopes take its mean, while the series takes the highest valence state and the lowest conduction one. Under biaxial strain the crystal is a film on the named plane with a free face, and under uniaxial stress a bar along the named direction with free sides, both by linear elasticity. Slopes are for the printed orientation under each equivalent plane or direction. The series takes at each sign the one that lowers the energy most, as if the defect could turn. Each charge is oriented and turned by itself, so the difference of two charges' printed slopes needn't be a level's. The values hold only for the printed form and its copies under the host's symmetry. Any form on an unlike site or along an unlike bond (basal instead of along c, or the reverse) wasn't strained, though it can lie close in energy and have slopes of the other sign.", "notes": [], "host_crystal": {"space_group": "P6_3mc", "a_b_c_Å": {"HSE06": [3.185, 3.185, 5.178], "DD-r²SCAN": [3.171, 3.171, 5.157], "r²SCAN": [3.184, 3.184, 5.184]}, "volume_per_atom_Å3": {"HSE06": 11.37, "DD-r²SCAN": 11.23, "r²SCAN": 11.38}, "bulk_modulus_GPa": {"HSE06": 199, "DD-r²SCAN": 209, "r²SCAN": 196}, "elastic_constants_in_HSE06_GPa": {"C11": 368, "C12": 134, "C13": 96, "C33": 402, "C44": 101, "C66": 117}, "band_gap_eV": {"HSE06": 3.22, "DD-r²SCAN": 3.81, "r²SCAN": 2.37}, "gap_under_pressure_meV_per_GPa": {"HSE06": 38.6, "DD-r²SCAN": 37.6, "r²SCAN": 35.7, "G₀W₀": 46.2}, "dipole_to_add_per_unit_charge_for_the_conduction_band_in_HSE06_eV": [5.9, 5.9, 11.2, 0.0, 0.0, 0.0]}, "states": [{"charge": 1, "net_spin_μB": 0, "structure_in_HSE06": {"point_group_within_0.1_Å": "m", "in_words": "One H lies between the sites, with 1 N at 1.02 Å. One As has 1 H at 2.25 Å and 4 Ga at 2.27 to 2.28 Å, and lies on a site of N, which in the perfect crystal has 4 neighbours at a mean 1.95 Å. The host's other largest moves are Ga by 0.57 Å, Ga by 0.34 Å and Ga by 0.30 Å.", "nearest_atoms_Å": ["As 0.00 -0.68 0.89", "H 0.00 0.68 -0.89", "N 0.01 1.36 -1.65", "Ga 0.00 -1.17 -1.32", "Ga 1.84 -1.76 1.69", "Ga -1.84 -1.76 1.69", "Ga 0.00 1.46 1.69"]}, "Bader_charges_and_volumes_in_HSE06": "H +0.31 e and 2.2 Å³; As -1.03 e and 22.1 Å³; the perfect host's Ga +1.69 e and 9.1 Å³; the perfect host's N -1.69 e and 13.7 Å³", "elastic_dipole_eV": {"HSE06": [29.0, 33.7, 20.6, 1.9, 0.0, 0.0], "DD-r²SCAN": [29.9, 34.3, 21.3, 1.9, 0.0, 0.0], "r²SCAN": [29.1, 34.0, 20.6, 1.8, 0.0, 0.0]}, "relaxation_volume_Å3": {"HSE06": 22.4, "DD-r²SCAN": 21.8, "r²SCAN": 22.8}, "relaxation_volume_with_the_Fermi_level_at_the_conduction_band_Å3": {"HSE06": 28.6, "DD-r²SCAN": 27.9, "r²SCAN": 28.5}, "slopes_of_the_formation_energy": {"meV_per_%_of_biaxial_strain": {"(0 0 1)": {"HSE06": -529, "DD-r²SCAN": -538, "r²SCAN": -534}}, "meV_per_%_of_strain_under_uniaxial_stress": {"[1 0 0]": {"HSE06": -149, "DD-r²SCAN": -152, "r²SCAN": -148}, "[1 1 0], [0 1 0]": {"HSE06": -195, "DD-r²SCAN": -196, "r²SCAN": -197}}}}, {"charge": -1, "net_spin_μB": 0, "structure_in_HSE06": {"point_group_within_0.1_Å": "m", "in_words": "One As has 4 Ga at 2.26 to 2.31 Å, and lies on a site of N, which in the perfect crystal has 4 neighbours at a mean 1.95 Å. One H lies between the sites, with 1 Ga at 1.62 Å and 2 Ga at 1.92 Å. The host's other largest moves are Ga by 0.48 Å.", "nearest_atoms_Å": ["H 1.59 0.92 0.69", "As -1.59 -0.92 -0.69", "Ga 0.29 0.17 0.09", "Ga 1.54 2.69 -0.04", "Ga 3.10 -0.02 -0.04", "Ga -1.69 -3.06 0.03", "Ga -3.50 0.07 0.03", "Ga -1.68 -0.97 -2.96"]}, "Bader_charges_and_volumes_in_HSE06": "As -1.04 e and 22.2 Å³; H -0.56 e and 4.6 Å³", "elastic_dipole_eV": {"HSE06": [24.3, 24.3, 30.6, -0.1, -0.2, -0.1], "DD-r²SCAN": [25.0, 25.0, 31.8, -0.1, -0.2, 0.0], "r²SCAN": [23.6, 23.7, 30.4, -0.1, -0.2, -0.1]}, "relaxation_volume_Å3": {"HSE06": 21.3, "DD-r²SCAN": 20.9, "r²SCAN": 21.1}, "relaxation_volume_with_the_Fermi_level_at_the_conduction_band_Å3": {"HSE06": 15.1, "DD-r²SCAN": 14.9, "r²SCAN": 15.4}, "slopes_of_the_formation_energy": {"meV_per_%_of_biaxial_strain": {"(0 0 1)": {"HSE06": -339, "DD-r²SCAN": -345, "r²SCAN": -330}}, "meV_per_%_of_strain_under_uniaxial_stress": {"[1 0 0], [1 1 0]": {"HSE06": -115, "DD-r²SCAN": -116, "r²SCAN": -111}, "[0 1 0]": {"HSE06": -116, "DD-r²SCAN": -117, "r²SCAN": -113}}}}], "levels": [{"transition": "(+1/-1)", "above_the_valence_band_eV": {"HSE06": 2.68, "DD-r²SCAN": 2.87, "r²SCAN": 2.07}, "growth_of_its_distance_from_the_valence_band_meV_per_GPa": {"HSE06": -3, "DD-r²SCAN": -3, "r²SCAN": -5}, "growth_of_its_distance_from_the_conduction_band_meV_per_GPa": {"HSE06": 42, "DD-r²SCAN": 41, "r²SCAN": 41}}], "agreement_of_the_methods": "Each of the defect's volumes and slopes has 3 methods. Of the 12 that aren't close to zero, they agree on every sign, and their range is a median 3% of the largest size. They agree on the order of the charges' volumes.", "series_in_HSE06": {"hydrostatic_pressure": {"volume_change_%": [-1.5, 0.0, 1.5], "pressure_GPa": [3.09, 0.0, -2.88], "band_gap_eV": [3.341, 3.225, 3.11], "charge_+1": {"change_in_formation_energy_meV": [416, 0, -413], "the_same_at_the_conduction_band_meV": [532, 0, -528], "mean_distance_from_H_to_its_1_nearest_N_Å": [1.029, 1.024, 1.022], "mean_distance_from_As_to_its_1_nearest_H_Å": [2.187, 2.245, 2.292]}, "charge_-1": {"change_in_formation_energy_meV": [402, 0, -392], "mean_distance_from_As_to_its_4_nearest_Ga_Å": [2.265, 2.275, 2.285], "mean_distance_from_H_to_its_1_nearest_Ga_Å": [1.613, 1.616, 1.619]}, "(+1/-1)_above_the_valence_band_eV": [2.674, 2.692]}, "biaxial_strain_on_(0 0 1)": {"strain_%": [-2.0, -1.0, 0.0, 1.0, 2.0], "stress_GPa": [-9.77, -4.71, 0.0, 4.37, 8.4], "volume_change_per_unit_strain": 1.52, "band_gap_eV": [3.321, 3.282, 3.225, 3.094, 2.944], "rise_of_the_valence_top_beyond_its_mean_slope_meV": [15, 4, 0, 62, 137], "charge_+1": {"change_in_formation_energy_meV": [1034, 521, 0, -468, -920], "the_same_at_the_conduction_band_meV": [1130, 578, 0, -598, -1201], "mean_distance_from_H_to_its_1_nearest_N_Å": [1.041, 1.035, 1.024, 1.021, 1.02], "mean_distance_from_As_to_its_1_nearest_H_Å": [2.153, 2.174, 2.245, 2.288, 2.318]}, "charge_-1": {"change_in_formation_energy_meV": [677, 339, 0, -398, -800], "mean_distance_from_As_to_its_4_nearest_Ga_Å": [2.254, 2.264, 2.275, 2.286, 2.298], "mean_distance_from_H_to_its_1_nearest_Ga_Å": [1.61, 1.613, 1.616, 1.62, 1.623]}}, "uniaxial_stress_along_[1 0 0]_unless_another_is_named": {"strain_%": [-1.0, 0.0, 1.0], "stress_GPa": [-3.15, 0.0, 3.02], "volume_change_per_unit_strain": 0.52, "band_gap_eV": [3.206, 3.225, 3.166], "rise_of_the_valence_top_beyond_its_mean_slope_meV": [39, 0, 36], "charge_+1": {"direction": ["[1 0 0]", null, "[1 1 0]"], "change_in_formation_energy_meV": [187, 0, -164], "the_same_at_the_conduction_band_meV": [168, 0, -223], "mean_distance_from_H_to_its_1_nearest_N_Å": [1.023, 1.024, 1.022], "mean_distance_from_As_to_its_1_nearest_H_Å": [2.244, 2.245, 2.27]}, "charge_-1": {"direction": ["[1 0 0]", null, "[0 1 0]"], "change_in_formation_energy_meV": [76, 0, -152], "mean_distance_from_As_to_its_4_nearest_Ga_Å": [2.271, 2.275, 2.278], "mean_distance_from_H_to_its_1_nearest_Ga_Å": [1.613, 1.616, 1.613]}}}, "run_times": ["HSE06 relaxation and search for lower states of the perfect supercell, in the DFT code (156 atoms): 30 s on one H200.", "HSE06 relaxation and search for lower states, in the DFT code, 2 runs (157 atoms): 31 to 33 s each on one H200.", "HSE06 relaxations and searches for lower states under strain of the perfect supercell, in the DFT code, 4 runs (156 atoms): 46 to 88 s each on one H200.", "HSE06 relaxations and searches for lower states under strain of the perfect supercell, in the DFT code (156 atoms): 52 s on one H100.", "HSE06 relaxations and searches for lower states under strain, in the DFT code, 2 runs (157 atoms): 213 to 238 s each on one H200.", "DD-r²SCAN relaxation and search for lower states of the perfect supercell, in the DFT code (156 atoms): 40 s on one H200.", "DD-r²SCAN relaxation and search for lower states, in the DFT code, 2 runs (157 atoms): 43 to 56 s each on one H200.", "r²SCAN relaxation and search for lower states of the perfect supercell, in the DFT code (156 atoms): 181 s on 8 vCPUs (AMD EPYC).", "r²SCAN relaxation and search for lower states, in the DFT code, 2 runs (157 atoms): 215 to 242 s each on 8 vCPUs (AMD EPYC)."]}